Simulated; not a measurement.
{"series": "Pairs of La on a site of Zr with a defect on a site of O in zircon-type ZrSiO4, at the charge -2", "what_changes": "the partner", "about": "These values are gathered from the members' own records, and the series may have further members that aren't given here. A pair of members is compared in the methods that have both. The methods disagree on it if two put it in opposite orders, each by more than any stated margin, and it's otherwise too close to tell if one is within that margin. Signs are counted likewise. A percentage is null where the mean size is within the margin. Agreement between methods doesn't show that they're right.", "quantities": [{"quantity": "the relaxation volume with the Fermi level tied to the valence band's edge, in Å³", "methods_and_checks": ["Plane-wave PAW DFT, from supercells' stresses, with each method on its own lattice. Against measurements, and as a share of their mean size, HSE06 missed the volumes of 12 dopants in Si, Ge, GaAs and diamond by 20% on average, the pressure shifts of 16 levels in Si, Ge, GaAs and InP by 19%, and the traceless dipoles of 6 defects in Si and diamond by 26%, with every clear sign right. Most of those levels' shifts are largely the band's own. No other host was checked, and so no oxide or nitride."], "members": [{"member": "N on a site of O", "note": "In the search this pair lay above its separated parts at every Fermi level, so it isn't bound, and would last only while they can't move.", "HSE06": 21.7, "DD-r²SCAN": 21.3, "r²SCAN": 21.5}, {"member": "a vacancy of O", "HSE06": 15.0, "DD-r²SCAN": 14.9, "r²SCAN": 14.8}], "agreement": {"margin": 0.7, "all methods": {"on_each_member's_sign": {"agree": 2, "disagree": 0}, "on_each_pair's_order": {"agree": 1, "disagree": 0}}, "DD-r²SCAN against HSE06": {"on_each_member's_sign": {"agree": 2, "disagree": 0}, "on_each_pair's_order": {"agree": 1, "disagree": 0}, "mean_difference": -0.25, "mean_absolute_difference_as_percent_of_the_mean_size": 1.4, "mean_absolute_difference_in_changes_between_members_as_percent_of_their_mean_size": 4.5}, "r²SCAN against HSE06": {"on_each_member's_sign": {"agree": 2, "disagree": 0}, "on_each_pair's_order": {"agree": 1, "disagree": 0}, "mean_difference": -0.2, "mean_absolute_difference_as_percent_of_the_mean_size": 1.1, "mean_absolute_difference_in_changes_between_members_as_percent_of_their_mean_size": 0.0}}}]}